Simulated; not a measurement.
{"formula": "AgGaSiSe4", "space_group": "I-4", "property": "phonon spectrum", "method": {"name": "harmonic phonons by finite displacements in r²SCAN+rVV10", "program": "The DFT code for the forces and phonopy 4.13 for the interpolation, with our own scripts for the force constants and sums", "known_error": "In our tests of r²SCAN on insulators without moments, the highest optical frequency at Γ, without any longitudinal shift, was typically 1.3% from the measured one (91 crystals) and the entropy at 298 K 1.2% (62), with nine in ten within about 6 and 4%, but one soft polar mode was 30% too low."}, "notes": ["The force constants are from frozen waves at 4 distinct wavevectors, on a superlattice that is at least 11 Å across.", "The LO–TO splitting is from Born charges and ε∞ found by perturbation theory with r²SCAN.", "The optical frequencies at Γ are without the shift of the longitudinal modes.", "The sums over the modes are given whether or not the crystal survives to each temperature, and leave out anharmonicity and thermal expansion.", "An instability between the calculated wavevectors could be missed, as could a weak one to a uniform strain.", "The Debye temperature is that of a Debye spectrum with the same mean frequency, and can lie far from the usual one, which rests on the sound waves.", "The dispersion's lines are in the reciprocal axes of the conventional cell, and run from Γ up to the wave that doubles the primitive cell. A point with * is interpolated, which is least sure for the lowest branches, and can make a real mode imaginary. At ζ = 0 the longitudinal modes have their shift for that direction.", "Wavevectors q are in the reciprocal axes of the conventional cell.", "The remaining notes are on the crystal's structure and ground state.", "r²SCAN+rVV10 puts Cu's and Ag's filled d levels too high, so such a compound's gap is typically 0.6 to 1.1 eV too narrow, and can close."], "values": {"has_imaginary_modes": false, "highest_frequency_cm-1": 434, "optical_frequencies_at_gamma_cm-1": [50, 50, 71, 122, 126, 126, 135, 150, 150, 180, 183, 213, 223, 247, 247, 399, 399, 416], "highest_longitudinal_frequency_at_gamma_cm-1": 434, "frequencies_at_zone_boundary_cm-1": {"q = (1/2, 0, 1/2)": [37, 48, 54, 61, 68, 85, 109, 117, 124, 134, 134, 154, 179, 188, 212, 222, 250, 257, 406, 411, 425], "q = (0, 0, 1)": [40, 40, 58, 70, 70, 98, 105, 107, 107, 138, 151, 151, 166, 183, 213, 236, 250, 250, 416, 416, 433], "q = (1/2, 1/2, 0)": [42, 45, 50, 55, 70, 72, 96, 114, 128, 147, 148, 151, 178, 192, 216, 217, 247, 259, 403, 424, 424]}, "dispersion_cm-1": {"(ζ, 0, 0)": {"ζ = 0": [0, 0, 0, 50, 51, 71, 122, 126, 127, 135, 150, 154, 180, 183, 213, 223, 247, 259, 399, 416, 419], "ζ = 1/4*": [30, 31, 45, 50, 58, 74, 109, 122, 128, 136, 142, 155, 182, 186, 212, 221, 249, 258, 402, 414, 420], "ζ = 1/2*": [42, 51, 54, 60, 68, 84, 101, 117, 127, 133, 134, 157, 178, 188, 211, 222, 251, 257, 408, 415, 420], "ζ = 3/4*": [43, 49, 57, 65, 68, 92, 101, 113, 118, 138, 144, 152, 171, 186, 211, 230, 251, 254, 413, 418, 425], "ζ = 1": [40, 40, 58, 70, 70, 98, 105, 107, 107, 138, 151, 151, 166, 183, 213, 236, 250, 250, 416, 416, 433]}, "(ζ, ζ, 0)": {"ζ = 0": [0, 0, 0, 50, 51, 71, 122, 126, 127, 135, 150, 154, 180, 183, 213, 223, 247, 259, 399, 416, 419], "ζ = 1/8*": [21, 24, 35, 50, 54, 73, 115, 122, 129, 135, 149, 152, 182, 185, 213, 222, 248, 259, 401, 415, 418], "ζ = 1/4*": [37, 43, 51, 53, 63, 76, 104, 114, 128, 132, 150, 150, 184, 186, 213, 220, 248, 259, 405, 415, 419], "ζ = 3/8*": [43, 47, 51, 56, 68, 75, 97, 113, 127, 139, 149, 151, 182, 189, 214, 219, 248, 259, 404, 421, 422], "ζ = 1/2": [42, 45, 50, 55, 70, 72, 96, 114, 128, 147, 148, 151, 178, 192, 216, 217, 247, 259, 403, 424, 424]}, "(0, 0, ζ)": {"ζ = 0": [0, 0, 0, 50, 50, 72, 126, 126, 129, 135, 150, 150, 180, 185, 223, 229, 247, 247, 399, 399, 434], "ζ = 1/4*": [18, 18, 30, 51, 51, 73, 123, 124, 124, 138, 150, 150, 181, 182, 220, 231, 248, 248, 401, 401, 434], "ζ = 1/2*": [33, 33, 51, 56, 56, 78, 114, 118, 118, 140, 151, 151, 175, 182, 217, 234, 249, 249, 407, 407, 433], "ζ = 3/4*": [39, 39, 58, 65, 65, 92, 107, 111, 111, 140, 151, 151, 169, 183, 214, 236, 250, 250, 413, 413, 433], "ζ = 1": [40, 40, 58, 70, 70, 98, 105, 107, 107, 138, 151, 151, 166, 183, 213, 236, 250, 250, 416, 416, 433]}}, "density_of_states": {"bin_width_cm-1": 25, "percent_of_modes": [0, 10, 14, 6, 10, 13, 6, 9, 8, 5, 6, 0, 0, 0, 0, 0, 13, 1]}, "mean_frequency_cm-1": 175, "mean_frequency_by_element_cm-1": {"Ag": 79, "Ga": 171, "Si": 363, "Se": 153}, "debye_temperature_of_the_mean_frequency_K": 335, "widest_gap_cm-1": 140, "branch_groups": [{"branches": 12, "range_cm-1": [0, 157], "kinetic_energy_percent": {"Se": 61, "Ag": 24, "Ga": 12}}, {"branches": 2, "range_cm-1": [166, 192], "kinetic_energy_percent": {"Se": 90}}, {"branches": 2, "range_cm-1": [210, 236], "kinetic_energy_percent": {"Se": 77, "Ga": 22}}, {"branches": 2, "range_cm-1": [247, 259], "kinetic_energy_percent": {"Ga": 55, "Se": 45}}, {"branches": 3, "range_cm-1": [399, 434], "kinetic_energy_percent": {"Si": 83, "Se": 16}}], "zero_point_energy_meV_per_atom": 32.5, "vibrational_free_energy_meV_per_atom": {"50 K": 31, "100 K": 26, "200 K": 4, "298 K": -28, "600 K": -170, "1000 K": -417}, "vibrational_entropy_J_per_K_mol_atoms": {"50 K": 5.7, "100 K": 14.3, "200 K": 27.2, "298 K": 36.1, "600 K": 52.8, "1000 K": 65.4}, "isochoric_heat_capacity_J_per_K_mol_atoms": {"50 K": 8.9, "100 K": 15.8, "200 K": 21.2, "298 K": 23.0, "600 K": 24.4, "1000 K": 24.8}, "isochoric_specific_heat_at_298_K_J_per_g_K": 0.309, "mean_on_site_force_constant_N_per_m": {"Ag": 54, "Ga": 150, "Si": 240, "Se": 140}, "rms_displacement_along_one_axis_at_298_K_Å": {"Ag": 0.149, "Ga": 0.111, "Si": 0.096, "Se": 0.109}, "rms_displacement_along_one_axis_at_0_K_Å": {"Ag": 0.051, "Ga": 0.046, "Si": 0.049, "Se": 0.044}, "rms_displacement_by_axis_at_298_K_Å": {"Ag": {"c": 0.151, "perpendicular to c": 0.148}, "Ga": {"c": 0.105, "perpendicular to c": 0.114}, "Si": {"c": 0.097, "perpendicular to c": 0.096}, "Se": {"c": 0.112, "perpendicular to c": 0.107}}}, "structure": {"cell": {"a": 5.749, "c": 10.253}, "sites": [["Ag", "2a", 0, 0, 0], ["Ga", "2c", 0, 0.5, 0.25], ["Si", "2b", 0, 0, 0.5], ["Se", "8g", 0.2146, 0.2336, 0.6346]], "relaxed_in": "r²SCAN+rVV10", "starting_structure": "a guess, made by putting other elements into a structure that a learned potential had relaxed, and scaling its cell"}, "ground_state": {"method": "r²SCAN+rVV10", "program": "dft", "energy_above_hull_meV_per_atom": 0, "magnetic_order": "none"}, "notes_on_the_results": {"notes": ["The zone's boundary is listed only where a wave doubles the cell. The softest mode there has 49% of its kinetic energy on Se, 35% on Ag and 13% on Ga. Ag moves furthest."]}, "run_times": {"this_property": ["r²SCAN+rVV10 single point, 13 runs (7 atoms, 128 k-points): 21 to 30 s each on 4 vCPUs, summing to 5.8 min.", "r²SCAN+rVV10 single point, 38 runs (14 atoms, 64 k-points): 11 to 22 s each on 16 vCPUs (AMD EPYC), summing to 11 min.", "r²SCAN DFPT permittivity and Born charges with their ground state (7 atoms, 5×5×5 k-mesh, further k-points of its own for the field's response): 17 s on 16 vCPUs (AMD EPYC).", "phonopy, phonon spectrum and thermal properties from given force constants (7 atoms): 1 s on 4 vCPUs (AMD EPYC).", "phonopy, phonon density of states from given force constants (7 atoms): 2 s on 4 vCPUs (AMD EPYC).", "phonopy, phonon dispersion from given force constants (7 atoms): 1 s on 4 vCPUs (AMD EPYC).", "Together these used 3.4 vCPU-hours."]}}